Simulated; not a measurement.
{"formula": "Ra2LaBiO6", "space_group": "R-3", "property": "band gap", "method": {"name": "HSE06, without phonons or spin–orbit coupling, but for the values that name the coupling", "program": "dft", "known_error": "In our tests on 150 semiconductors to which it gave 1 to 4 eV, HSE06 missed the measured gap by 0.3 eV on average, and was up to about 1 eV too narrow in ionic ones."}, "notes": ["The change that spin–orbit coupling makes to the gap is from HSE06 made self-consistent with it.", "In our tests on 16 gaps under 4 eV, HSE06 with the coupling was 0.2 eV narrower than measured on average, and it can be 1 eV narrower in an ionic crystal.", "Coordinates of k are in the reciprocal axes of the conventional cell.", "The remaining notes are on the crystal's structure and ground state.", "Nearly all the compounds of Ra from which the hull is built are copies of like elements' compounds, so a missing competing phase is likelier than usual."], "structure": {"cell": {"a": 6.308, "c": 15.329}, "sites": [["Ra", "6c", 0, 0, 0.2509], ["La", "3a", 0, 0, 0], ["Bi", "3b", 0, 0, 0.5], ["O", "18f", 0.0203, 0.4697, 0.246]], "relaxed_in": "r²SCAN", "starting_structure": "a guess, made by putting other elements into another crystal's structure, with its cell estimated from like compounds, by learned potentials and a fit to DFT's volumes"}, "values": {"band_gap_eV": 3.61, "gap_type": "indirect", "valence_top_at": "zone-boundary point k = (0, 0, 1.5)", "conduction_bottom_at": "zone-boundary point k = (0, 0.5, 1)", "least_direct_gap_eV": 3.76, "least_direct_gap_at": "zone-boundary point k = (0, 0.5, 1)", "band_gap_with_spin_orbit_eV": 3.53, "least_direct_gap_with_spin_orbit_eV": 3.8}, "ground_state": {"method": "r²SCAN", "program": "dft", "energy_above_hull_meV_per_atom": 0, "band_gap_eV": 2.74, "band_gap_with_spin_orbit_eV": 2.67, "magnetic_order": "none"}, "run_times": {"this_property": ["HSE06 single point with band energies, 2 runs (10 atoms, bands at 2 k-points): 14 s (3×3×3 k-mesh) and 38 s (4×4×4 k-mesh) on 16 vCPUs (Intel Xeon).", "HSE06+SOC single point with band energies (10 atoms, 3×3×3 k-mesh, bands at 2 k-points): 5.3 min on 32 vCPUs (Intel Xeon).", "Together these used 3.1 vCPU-hours."]}}